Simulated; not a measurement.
{"series": "Adsorption of SiMe3(NMe2) on monoclinic ZrO₂(001)", "what_changes": "how the surface is ended", "about": "These values are gathered from the members' own records, and the series may have further members that aren't given here. A pair of members is compared in the methods that have both. The methods disagree on it if two put it in opposite orders, each by more than any stated margin, and it's otherwise too close to tell if one is within that margin. Signs are counted likewise. A percentage is null where the mean size is within the margin. Agreement between methods doesn't show that they're right.", "quantities": [{"quantity": "adsorption energy, in eV", "methods_and_checks": ["Plane-wave PAW DFT, with one adsorbate in a periodic slab's cell. A learned potential proposed the poses, r²SCAN+rVV10 relaxed the best, and the other functionals took its lowest structure, which they relaxed again on metals and left as it was elsewhere, so another form may be lower in them. Each value is for the lowest structure found in which the adsorbate stays whole, counted from the clean slab and the free adsorbate, and is negative for binding. A member that reacted in every start, or in effect in its lowest structure, is missing. Reactions weren't searched for and no barrier was calculated, so a member with no remark on a lower product may be only metastable too. Members can also differ in their cell, as each one's coverage shows, and unlike surfaces in their slab's thickness and in how fully they're ended."], "members": [{"member": "bare monoclinic ZrO₂(001)", "note": "0.9 per nm²; N bonded to the surface's Zr at 2.43 Å, with 1 Zr–O bond of the slab opened; counted from a metastable form of the clean slab; its class is unchecked against measurements", "r²SCAN+rVV10": -1.76, "rev-vdW-DF2": -1.44, "RPBE-D3": -1.4, "HSE06-D3": -2.03, "ωB97M-V": -1.91}, {"member": "fluorinated monoclinic ZrO₂(001), with 7.5 bridging F per nm²", "note": "0.9 per nm²; N bonded to the surface's Zr at 2.54 Å; its class is unchecked against measurements", "r²SCAN+rVV10": -1.25, "rev-vdW-DF2": -1.01, "RPBE-D3": -1.04, "HSE06-D3": -1.31, "ωB97M-V": -1.36}, {"member": "hydroxylated monoclinic ZrO₂(001), with 7.5 bridging OH per nm²", "note": "0.9 per nm²; H partly bonded to the surface's Zr at 2.73 Å, hydrogen-bonded; its class is unchecked against measurements", "r²SCAN+rVV10": -0.95, "rev-vdW-DF2": -0.84, "RPBE-D3": -0.91, "HSE06-D3": -1.06, "ωB97M-V": -0.94}], "agreement": {"margin": 0.05, "all methods": {"on_each_member's_sign": {"agree": 3, "disagree": 0}, "on_each_pair's_order": {"agree": 3, "disagree": 0}}, "rev-vdW-DF2 against r²SCAN+rVV10": {"on_each_member's_sign": {"agree": 3, "disagree": 0}, "on_each_pair's_order": {"agree": 3, "disagree": 0}, "mean_difference": 0.223, "mean_absolute_difference_as_percent_of_the_mean_size": 16.9, "mean_absolute_difference_in_changes_between_members_as_percent_of_their_mean_size": 25.9}, "RPBE-D3 against r²SCAN+rVV10": {"on_each_member's_sign": {"agree": 3, "disagree": 0}, "on_each_pair's_order": {"agree": 3, "disagree": 0}, "mean_difference": 0.203, "mean_absolute_difference_as_percent_of_the_mean_size": 15.4, "mean_absolute_difference_in_changes_between_members_as_percent_of_their_mean_size": 39.5}, "HSE06-D3 against r²SCAN+rVV10": {"on_each_member's_sign": {"agree": 3, "disagree": 0}, "on_each_pair's_order": {"agree": 3, "disagree": 0}, "mean_difference": -0.147, "mean_absolute_difference_as_percent_of_the_mean_size": 11.1, "mean_absolute_difference_in_changes_between_members_as_percent_of_their_mean_size": 25.9}, "ωB97M-V against r²SCAN+rVV10": {"on_each_member's_sign": {"agree": 3, "disagree": 0}, "on_each_pair's_order": {"agree": 3, "disagree": 0}, "mean_difference": -0.0833, "mean_absolute_difference_as_percent_of_the_mean_size": 6.8, "mean_absolute_difference_in_changes_between_members_as_percent_of_their_mean_size": 19.8}}}]}